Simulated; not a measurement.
{"series": "The cleavage of B2 crystals on (1 1 0), with H between sites, 1 in 4 cells", "what_changes": "the crystal", "about": "These values are gathered from the members' own records, and the series may have further members that aren't given here. A pair of members is compared in the methods that have both. The methods disagree on it if two put it in opposite orders, each by more than any stated margin, and it's otherwise too close to tell if one is within that margin. Signs are counted likewise. A percentage is null where the mean size is within the margin. Agreement between methods doesn't show that they're right.", "quantities": [{"quantity": "the change in the relaxed work of separation, in eV for each guest", "methods_and_checks": ["The work of separation is the energy to part the crystal at a cut, per unit area, and so is the sum of the two new faces' energies. The rigid one moves the two sides apart with no atom relaxed, and the traction is its slope with the opening. The relaxed work's change for each guest is the guest's energy on the new face less that in the crystal, which is the segregation energy in Rice and Wang's theory of embrittlement. A negative one weakens the crystal. The number of guests is fixed, as in a fast fracture, and every cell is neutral. r²SCAN relaxed a member in VASP 6.6.1 (a patched build), and any other functional is a single point on its structures, strained to its own lattice but for HSE06 and r²SCAN+rVV10. Values of this sort haven't been checked against measurements."], "members": [{"member": "NiAl", "r2SCAN": -1.19, "PBEsol": -1.09, "RPBE": -1.06, "r2SCAN+rVV10": -1.18}, {"member": "RuAl", "note": "From either of two starts, a single point for PBEsol's value kept under half the moments of the state that it repeats, so it may be another magnetic state's. From either of two starts, a single point for RPBE's value kept under half the moments of the state that it repeats, so it may be another magnetic state's. r²SCAN gave the host's atoms at the faces moments of up to 0.42 μB, though the crystal isn't a magnet. It tends to overstate metals' magnetism.", "r2SCAN": -1.12, "PBEsol": -1.07, "RPBE": -1.05, "r2SCAN+rVV10": -1.11}], "agreement": {"margin": 0.03, "all methods": {"on_each_member's_sign": {"agree": 2, "disagree": 0}, "on_each_pair's_order": {"agree": 0, "disagree": 0, "too_close_to_tell": 1}}, "PBEsol against r2SCAN": {"on_each_member's_sign": {"agree": 2, "disagree": 0}, "on_each_pair's_order": {"agree": 0, "disagree": 0, "too_close_to_tell": 1}, "mean_difference": 0.075, "mean_absolute_difference_as_percent_of_the_mean_size": 6.5, "mean_absolute_difference_in_changes_between_members_as_percent_of_their_mean_size": 71.4}, "RPBE against r2SCAN": {"on_each_member's_sign": {"agree": 2, "disagree": 0}, "on_each_pair's_order": {"agree": 0, "disagree": 0, "too_close_to_tell": 1}, "mean_difference": 0.1, "mean_absolute_difference_as_percent_of_the_mean_size": 8.7, "mean_absolute_difference_in_changes_between_members_as_percent_of_their_mean_size": 85.7}, "r2SCAN+rVV10 against r2SCAN": {"on_each_member's_sign": {"agree": 2, "disagree": 0}, "on_each_pair's_order": {"agree": 1, "disagree": 0}, "mean_difference": 0.01, "mean_absolute_difference_as_percent_of_the_mean_size": 0.9, "mean_absolute_difference_in_changes_between_members_as_percent_of_their_mean_size": 0.0}}}, {"quantity": "the change in the peak of the rigid traction, in per cent", "methods_and_checks": ["The work of separation is the energy to part the crystal at a cut, per unit area, and so is the sum of the two new faces' energies. The rigid one moves the two sides apart with no atom relaxed, and the traction is its slope with the opening. The relaxed work's change for each guest is the guest's energy on the new face less that in the crystal, which is the segregation energy in Rice and Wang's theory of embrittlement. A negative one weakens the crystal. The number of guests is fixed, as in a fast fracture, and every cell is neutral. r²SCAN relaxed a member in VASP 6.6.1 (a patched build), and any other functional is a single point on its structures, strained to its own lattice but for HSE06 and r²SCAN+rVV10. Values of this sort haven't been checked against measurements."], "members": [{"member": "NiAl", "r2SCAN": -4.3, "PBEsol": -4.8, "RPBE": -4.6, "r2SCAN+rVV10": -3.9}, {"member": "RuAl", "note": "From either of two starts, a single point for PBEsol's value kept under half the moments of the state that it repeats, so it may be another magnetic state's. From either of two starts, a single point for RPBE's value kept under half the moments of the state that it repeats, so it may be another magnetic state's. r²SCAN gave the host's atoms at the faces moments of up to 0.42 μB, though the crystal isn't a magnet. It tends to overstate metals' magnetism.", "r2SCAN": -1.2, "PBEsol": -1.0, "RPBE": -1.4, "r2SCAN+rVV10": -1.2}], "agreement": {"margin": 1.0, "all methods": {"on_each_member's_sign": {"agree": 1, "disagree": 0, "too_close_to_tell": 1}, "on_each_pair's_order": {"agree": 1, "disagree": 0}}, "PBEsol against r2SCAN": {"on_each_member's_sign": {"agree": 1, "disagree": 0, "too_close_to_tell": 1}, "on_each_pair's_order": {"agree": 1, "disagree": 0}, "mean_difference": -0.15, "mean_absolute_difference_as_percent_of_the_mean_size": 12.7, "mean_absolute_difference_in_changes_between_members_as_percent_of_their_mean_size": 22.6}, "RPBE against r2SCAN": {"on_each_member's_sign": {"agree": 2, "disagree": 0}, "on_each_pair's_order": {"agree": 1, "disagree": 0}, "mean_difference": -0.25, "mean_absolute_difference_as_percent_of_the_mean_size": 9.1, "mean_absolute_difference_in_changes_between_members_as_percent_of_their_mean_size": 3.2}, "r2SCAN+rVV10 against r2SCAN": {"on_each_member's_sign": {"agree": 2, "disagree": 0}, "on_each_pair's_order": {"agree": 1, "disagree": 0}, "mean_difference": 0.2, "mean_absolute_difference_as_percent_of_the_mean_size": 7.3, "mean_absolute_difference_in_changes_between_members_as_percent_of_their_mean_size": 12.9}}}]}